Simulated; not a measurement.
{"material": "Fdd2 Ag₂O₃(110) on F-43m AlAs(110)", "family": "junctions of semiconductors and insulators", "design": {"substrate": "AlAs", "film": "Ag2O3", "fit": 1}, "method": "One abrupt interface between two stoichiometric slabs in vacuum, at 0 K, with the film strained to the substrate. Indices are on the axes of each space group's standard setting. Each crystal was relaxed beforehand in r²SCAN+rVV10 in VASP. The learned potential PET-MAD ranked its faces and endings, and with D3 chose the arrangement, and but for magnetic metals and some other magnets set the film's thinning and inner displacements and each slab's far face, which DFT holds as they are. r²SCAN+rVV10 in our DFT code (PAW, 480 eV, dipole correction) relaxed up to 6 Å on each side of the interface, and the same atoms of each slab alone, for up to three pairs of endings. The values are those of the pair with the highest work of separation less the cost of its two cuts, which is the potential's less what the bare slabs gain in DFT. Band edges are those of the unstrained bulk crystals in HSE06, plus any spin–orbit shift from r²SCAN in VASP, lined up by the atoms' potentials in each slab's middle, and followed to the interface along any field there.", "check_against_measurements": {"summary": "The valence offsets were compared with published measurements on 103 pairs, whatever face was measured, and the conduction offsets on 40, many of them derived from measured gaps. They were 0.91 and 0.93 eV off (root mean square). Half of the valence offsets were within 0.38 eV, but 19 missed by over 1 eV, and the worst by 3.9 eV. Sorted afterwards, those with a face that is said to be made neutral by a partly filled plane, or with a warning of a field, did no better than predicting no change, and those with a gap of over 6 eV were about 1.2 eV off. The work and the dipole are unchecked. About a fifth of the library was added after this comparison: most of its magnets, ordered alloys and semimetals, every crystal of over 24 atoms, and those with Pr, Nd or a noble gas.", "properties": {"valence offset": {"bar": "missed, with a mean error in a change of 0.92 eV, against a bar of 0.35 and 1.76 for predicting no change", "least_change_taken_as_resolved": "0.95 eV"}, "conduction offset": {"bar": "missed, with a mean error in a change of 0.70 eV, against a bar of 0.35 and 1.42 for predicting no change", "least_change_taken_as_resolved": "0.95 eV"}}}, "known_limit": "Our DFT code often warns that a k-mesh, which is shifted off Γ, lacks the crystal's symmetry. For 107 bulk crystals with that warning, the HSE06 gaps were within 0.1 eV of VASP's. Its effect on the slabs is untested.", "warnings": ["Nothing tests how far the two crystals would react in time, or whether this interface could be grown. Other faces, endings or oxygen contents can give very different values."], "caution": "Some of these results are doubtful; see the notes after them.", "substrate": {"formula": "AlAs", "space_group": "F-43m", "lattice_lengths_A": [5.667, 5.667, 5.667], "face": "(110)", "cells_in_the_ending": 1, "outer_planes_before_relaxing": "AlAs, AlAs at 2.0 Å", "on_the_relaxed_bare_face": "each element's outermost atom lies at a depth of 0.0 Å for As and 0.7 Å for Al", "hse06_gap_eV": 1.98, "r2scan_rvv10_gap_without_spin_orbit_coupling_eV": 1.76, "spin_orbit_coupling_included": true, "bare_ionisation_energy_eV": 5.74, "bare_electron_affinity_eV": 3.76}, "film": {"formula": "Ag2O3", "space_group": "Fdd2", "lattice_lengths_A": [10.478, 12.9, 3.621], "face": "(110)", "cells_in_the_ending": 1, "outer_planes_before_relaxing": "O, Ag at 0.7 Å, AgO₂ at 1.4 Å, AgO₂ at 2.7 Å (the cut goes through a plane of O₂, and leaves it partly filled, with O)", "on_the_relaxed_bare_face": "each element's outermost atom lies at a depth of 0.0 Å for O and 0.9 Å for Ag", "note": "The lattice lengths are the unstrained crystal's, and the bare levels the strained film's.", "hse06_gap_eV": 1.7, "r2scan_rvv10_gap_without_spin_orbit_coupling_eV": 0.71, "spin_orbit_coupling_included": true, "bare_ionisation_energy_eV": 8.1, "bare_electron_affinity_eV": 6.4}, "fit": "3 cells of Ag₂O₃(110) on 4 of AlAs(110), with [1-10] along [1-10], in 90.8 Å² and 252 atoms; the film is strained by +4.3% and −3.5% in the plane and −0.5% along its normal", "values": {"valence_offset_eV": -1.11, "conduction_offset_eV": -1.39, "work_of_separation_J_per_m2": 5.37, "shortest_distance_across_A": 1.69, "interface_dipole_eV": 1.25, "alignment": "staggered (type II), with the lower conduction edge in Ag₂O₃ and the higher valence edge in AlAs"}, "standard_errors": {"valence_offset_eV": 0.07, "conduction_offset_eV": 0.07, "interface_dipole_eV": 0.07}, "definitions": {"valence_offset_eV": "The film's valence edge less the substrate's.", "conduction_offset_eV": "The film's conduction edge less the substrate's.", "work_of_separation_J_per_m2": "The energy to part the interface into two relaxed slabs, with the film still strained.", "shortest_distance_across_A": "The shortest distance between an atom of the substrate and one of the film.", "interface_dipole_eV": "How far joining raises the film's levels against the substrate's, from where a common vacuum level puts them.", "standard_errors": "Rough allowances for tied endings, a field in a slab, charge in r²SCAN's bands or a semimetal's gap on the k-mesh. They aren't statistical, and leave out the method's own error."}, "search": ["the learned potential PET-MAD, with D3's dispersion, relaxed 32 placings, and has a work of separation of 4.76 J/m² for this one", "AlAs ends, before relaxing and in one cell of its face, in AlAs, AlAs at 2.0 Å", "Ag₂O₃ ends, before relaxing and in one cell of its face, in O, Ag at 0.7 Å, AgO₂ at 1.4 Å, AgO₂ at 2.7 Å (the cut goes through a plane of O₂, and leaves it partly filled, with O)"], "other_endings": [], "bonding": "shortest distance across 1.69 Å (O–Al, the film's atom first); contacts within 1.17 times their covalent radii and 0.7 Å of both atoms' shortest: O–Al 14.3 per nm² at 1.69–1.92 Å, O–As 5.5 per nm² at 1.72–1.95 Å, Ag–As 2.2 per nm² at 2.52–2.61 Å", "structure": {"cell_A": [[8.015, 0.0, 0.0], [0.0, 11.334, 0.0], [0.0, 0.0, 56.0]], "symbols": "Al As Al As Al As Al As Al As Al As Al As Al As Al As Al As Al As Al As Al As Al As Al As Al As Al As Al As Al As Al As Al As Al As Al As Al As Al As Al As Al As Al As Al As Al As Al As Al As Al As Al As Al As Al As O Ag O Ag O O Ag O Ag O O Ag O Ag O O Ag O Ag O O Ag O Ag O O Ag O Ag O O Ag O Ag O O Ag O Ag O O Ag O Ag O O Ag O Ag O O Ag O Ag O O Ag O Ag O O Ag O Ag O O Ag O Ag O O Ag O Ag O O Ag O Ag O O Ag O Ag O O Ag O Ag O O Ag O Ag O O Ag O Ag O O Ag O Ag O O Ag O Ag O O Ag O Ag O O Ag O Ag O O Ag O Ag O O Ag O Ag O O Ag O Ag O O Ag O Ag O O Ag O Ag O O Ag O Ag O O Ag O Ag O O Ag O Ag O O Ag O Ag O O Ag O Ag O O Ag O Ag O O Ag O Ag O", "substrate_atoms": 72, "positions_from_the_learned_potential_A": [[8.01, 10.91, 7.75], [2.0, 4.08, 7.07], [2.0, 2.85, 9.2], [8.01, 1.43, 9.31], [0.0, 11.32, 11.31], [2.0, 4.22, 11.27], [2.0, 2.83, 13.3], [0.0, 1.42, 13.3], [0.0, 0.0, 15.3], [2.0, 4.25, 15.3], [2.0, 2.83, 17.3], [0.0, 1.42, 17.3], [7.97, 0.09, 19.39], [2.0, 4.34, 19.21], [2.03, 2.76, 21.05], [8.01, 1.46, 21.43], [0.86, 1.25, 23.79], [2.5, 3.92, 23.15], [8.01, 5.24, 7.75], [2.0, 9.75, 7.07], [2.0, 8.52, 9.2], [8.01, 7.09, 9.31], [0.0, 5.65, 11.31], [2.0, 9.89, 11.27], [2.0, 8.5, 13.3], [0.0, 7.08, 13.3], [0.0, 5.67, 15.3], [2.0, 9.92, 15.3], [2.0, 8.5, 17.3], [0.0, 7.08, 17.3], [7.96, 5.67, 19.31], [1.94, 9.95, 19.3], [1.96, 8.26, 20.94], [7.95, 7.03, 21.43], [0.89, 5.96, 23.5], [3.48, 10.79, 22.91], [4.0, 10.91, 7.75], [6.01, 4.08, 7.07], [6.01, 2.85, 9.2], [4.01, 1.43, 9.31], [4.01, 11.32, 11.31], [6.01, 4.22, 11.27], [6.01, 2.83, 13.3], [4.01, 1.42, 13.3], [4.01, 0.0, 15.3], [6.01, 4.25, 15.3], [6.01, 2.83, 17.3], [4.01, 1.42, 17.3], [4.05, 11.23, 19.19], [5.98, 4.22, 19.34], [5.91, 2.79, 21.35], [3.98, 1.22, 21.17], [5.84, 0.93, 25.28], [4.94, 4.38, 23.09], [4.0, 5.24, 7.75], [6.01, 9.75, 7.07], [6.01, 8.52, 9.2], [4.01, 7.09, 9.31], [4.01, 5.65, 11.31], [6.01, 9.89, 11.27], [6.01, 8.5, 13.3], [4.01, 7.08, 13.3], [4.01, 5.67, 15.3], [6.01, 9.92, 15.3], [6.01, 8.5, 17.3], [4.01, 7.08, 17.3], [4.03, 5.69, 19.34], [6.06, 9.86, 19.35], [5.93, 8.5, 21.41], [3.97, 7.08, 21.42], [3.71, 6.52, 24.02], [6.49, 9.78, 23.38], [0.47, 0.11, 48.93], [0.3, 1.98, 48.36], [2.49, 2.18, 47.75], [4.49, 1.91, 47.47], [6.44, 1.3, 47.56], [0.19, 3.06, 46.34], [2.09, 3.57, 46.37], [4.07, 0.16, 46.3], [7.04, 0.77, 45.7], [5.67, 2.02, 44.99], [1.77, 1.07, 44.9], [4.42, 0.67, 44.32], [7.4, 0.2, 43.75], [1.32, 3.53, 43.52], [3.25, 2.99, 43.51], [4.98, 1.1, 42.4], [6.93, 1.61, 42.37], [0.84, 2.06, 42.18], [3.86, 2.61, 41.62], [2.55, 0.1, 40.92], [6.56, 2.9, 40.93], [1.24, 2.56, 40.25], [4.21, 2.06, 39.69], [6.15, 1.64, 39.47], [0.07, 1.1, 39.46], [1.79, 2.98, 38.36], [3.74, 3.5, 38.33], [5.67, 0.17, 38.13], [0.67, 0.72, 37.58], [7.38, 1.99, 36.88], [3.37, 1.01, 36.89], [6.07, 0.68, 36.21], [1.02, 0.17, 35.65], [2.97, 3.53, 35.43], [4.9, 2.99, 35.42], [6.62, 1.1, 34.31], [0.56, 1.61, 34.28], [2.49, 2.06, 34.09], [5.5, 2.61, 33.53], [4.19, 0.1, 32.83], [0.19, 2.9, 32.84], [2.89, 2.56, 32.16], [5.85, 2.06, 31.6], [7.8, 1.64, 31.38], [1.71, 1.1, 31.37], [3.4, 3.02, 30.26], [5.33, 3.51, 30.3], [7.35, 0.19, 30.03], [2.18, 0.71, 29.38], [0.97, 2.05, 28.55], [5.06, 1.19, 28.89], [7.04, 1.56, 28.51], [2.65, 0.42, 27.42], [4.7, 3.42, 27.25], [6.71, 3.02, 27.16], [7.43, 1.3, 24.62], [1.49, 2.48, 26.48], [4.77, 2.34, 25.4], [6.41, 3.74, 24.98], [1.77, 2.72, 24.23], [0.47, 7.67, 48.93], [0.3, 9.53, 48.36], [2.49, 9.74, 47.75], [4.49, 9.47, 47.47], [6.44, 8.86, 47.56], [0.19, 10.61, 46.34], [2.09, 11.12, 46.37], [4.07, 7.71, 46.3], [7.04, 8.33, 45.7], [5.67, 9.58, 44.99], [1.77, 8.63, 44.9], [4.42, 8.22, 44.32], [7.4, 7.75, 43.75], [1.32, 11.09, 43.52], [3.25, 10.54, 43.51], [4.98, 8.65, 42.4], [6.93, 9.17, 42.37], [0.84, 9.62, 42.18], [3.86, 10.16, 41.62], [2.55, 7.66, 40.92], [6.56, 10.46, 40.93], [1.24, 10.12, 40.25], [4.21, 9.62, 39.69], [6.15, 9.2, 39.47], [0.07, 8.65, 39.46], [1.79, 10.54, 38.36], [3.74, 11.06, 38.33], [5.67, 7.73, 38.13], [0.67, 8.27, 37.58], [7.38, 9.55, 36.88], [3.37, 8.57, 36.89], [6.07, 8.23, 36.21], [1.02, 7.73, 35.65], [2.97, 11.09, 35.43], [4.9, 10.54, 35.42], [6.62, 8.65, 34.31], [0.56, 9.17, 34.28], [2.49, 9.62, 34.09], [5.5, 10.16, 33.53], [4.19, 7.66, 32.83], [0.19, 10.46, 32.84], [2.89, 10.12, 32.16], [5.85, 9.62, 31.6], [7.8, 9.2, 31.38], [1.71, 8.65, 31.37], [3.43, 10.6, 30.23], [5.38, 11.15, 30.31], [7.35, 7.74, 30.04], [2.37, 8.21, 29.5], [1.06, 9.52, 28.81], [5.11, 8.61, 28.75], [7.86, 8.15, 28.08], [2.89, 7.85, 27.56], [4.36, 10.41, 27.73], [6.09, 11.2, 26.6], [0.66, 8.29, 26.23], [1.82, 10.04, 26.66], [5.04, 11.09, 23.88], [7.25, 9.75, 25.75], [2.16, 0.04, 23.88], [0.47, 3.89, 48.93], [0.3, 5.76, 48.36], [2.49, 5.96, 47.75], [4.49, 5.69, 47.47], [6.44, 5.08, 47.56], [0.19, 6.83, 46.34], [2.09, 7.35, 46.37], [4.07, 3.93, 46.3], [7.04, 4.55, 45.7], [5.67, 5.8, 44.99], [1.77, 4.85, 44.9], [4.42, 4.45, 44.32], [7.4, 3.97, 43.75], [1.32, 7.31, 43.52], [3.25, 6.77, 43.51], [4.98, 4.87, 42.4], [6.93, 5.39, 42.37], [0.84, 5.84, 42.18], [3.86, 6.39, 41.62], [2.55, 3.88, 40.92], [6.56, 6.68, 40.93], [1.24, 6.34, 40.25], [4.21, 5.84, 39.69], [6.15, 5.42, 39.47], [0.07, 4.88, 39.46], [1.79, 6.76, 38.36], [3.74, 7.28, 38.33], [5.67, 3.95, 38.13], [0.67, 4.5, 37.58], [7.38, 5.77, 36.88], [3.37, 4.79, 36.89], [6.07, 4.45, 36.21], [1.02, 3.95, 35.65], [2.97, 7.31, 35.43], [4.9, 6.77, 35.42], [6.62, 4.87, 34.31], [0.56, 5.39, 34.28], [2.49, 5.84, 34.09], [5.5, 6.39, 33.53], [4.19, 3.88, 32.83], [0.19, 6.68, 32.84], [2.89, 6.34, 32.16], [5.85, 5.84, 31.6], [7.8, 5.42, 31.38], [1.71, 4.88, 31.37], [3.5, 6.73, 30.27], [5.41, 7.34, 30.28], [7.31, 3.94, 30.06], [2.22, 4.42, 29.37], [0.94, 5.71, 28.44], [5.02, 4.76, 28.73], [7.05, 5.2, 28.47], [2.8, 4.02, 27.41], [4.76, 7.34, 27.28], [6.71, 6.75, 27.16], [7.69, 5.42, 24.58], [1.65, 6.16, 26.41], [4.52, 6.4, 25.5], [6.45, 7.4, 24.55], [2.1, 7.07, 24.01]], "relaxed_positions_A": [[8.01, 10.91, 7.75], [2.0, 4.08, 7.07], [2.0, 2.85, 9.2], [8.01, 1.43, 9.31], [0.0, 11.32, 11.31], [2.0, 4.22, 11.27], [2.0, 2.83, 13.3], [0.0, 1.42, 13.3], [0.0, 0.0, 15.3], [2.0, 4.25, 15.3], [2.0, 2.83, 17.3], [0.0, 1.42, 17.3], [8.06, 0.04, 19.4], [2.08, 4.3, 19.2], [2.06, 2.8, 21.07], [8.03, 1.52, 21.46], [0.93, 1.46, 23.81], [2.53, 4.22, 23.03], [8.01, 5.24, 7.75], [2.0, 9.75, 7.07], [2.0, 8.52, 9.2], [8.01, 7.09, 9.31], [0.0, 5.65, 11.31], [2.0, 9.89, 11.27], [2.0, 8.5, 13.3], [0.0, 7.08, 13.3], [0.0, 5.67, 15.3], [2.0, 9.92, 15.3], [2.0, 8.5, 17.3], [0.0, 7.08, 17.3], [8.01, 5.58, 19.25], [1.99, 9.83, 19.39], [2.07, 8.24, 21.41], [8.04, 6.89, 21.28], [1.1, 6.32, 23.43], [2.87, 10.68, 22.68], [4.0, 10.91, 7.75], [6.01, 4.08, 7.07], [6.01, 2.85, 9.2], [4.01, 1.43, 9.31], [4.01, 11.32, 11.31], [6.01, 4.22, 11.27], [6.01, 2.83, 13.3], [4.01, 1.42, 13.3], [4.01, 0.0, 15.3], [6.01, 4.25, 15.3], [6.01, 2.83, 17.3], [4.01, 1.42, 17.3], [4.0, 11.24, 19.26], [6.01, 4.16, 19.35], [5.92, 2.89, 21.5], [3.99, 1.21, 21.36], [6.02, 1.82, 25.41], [5.04, 4.27, 23.5], [4.0, 5.24, 7.75], [6.01, 9.75, 7.07], [6.01, 8.52, 9.2], [4.01, 7.09, 9.31], [4.01, 5.65, 11.31], [6.01, 9.89, 11.27], [6.01, 8.5, 13.3], [4.01, 7.08, 13.3], [4.01, 5.67, 15.3], [6.01, 9.92, 15.3], [6.01, 8.5, 17.3], [4.01, 7.08, 17.3], [4.09, 5.67, 19.3], [6.07, 9.91, 19.32], [6.09, 8.34, 21.22], [4.15, 6.93, 21.39], [3.76, 7.83, 23.88], [6.04, 9.64, 23.35], [0.3, 0.51, 48.91], [0.13, 2.37, 48.34], [2.31, 2.57, 47.73], [4.32, 2.3, 47.45], [6.26, 1.69, 47.54], [0.01, 3.45, 46.32], [1.92, 3.96, 46.35], [3.9, 0.55, 46.28], [6.86, 1.16, 45.68], [5.5, 2.41, 44.97], [1.59, 1.47, 44.88], [4.25, 1.06, 44.3], [7.22, 0.59, 43.73], [1.15, 3.92, 43.5], [3.08, 3.38, 43.49], [4.8, 1.49, 42.38], [6.75, 2.0, 42.35], [0.67, 2.45, 42.16], [3.68, 3.0, 41.6], [2.37, 0.5, 40.9], [6.38, 3.29, 40.91], [1.07, 2.96, 40.23], [4.03, 2.46, 39.67], [5.98, 2.03, 39.45], [-0.11, 1.49, 39.44], [1.62, 3.38, 38.34], [3.56, 3.89, 38.31], [5.5, 0.56, 38.11], [0.5, 1.11, 37.56], [7.2, 2.38, 36.86], [3.2, 1.4, 36.86], [5.9, 1.07, 36.18], [0.84, 0.57, 35.63], [2.79, 3.92, 35.41], [4.72, 3.38, 35.4], [6.44, 1.49, 34.29], [0.38, 2.0, 34.26], [2.31, 2.45, 34.07], [5.33, 3.0, 33.51], [4.01, 0.5, 32.81], [0.01, 3.29, 32.82], [2.71, 2.96, 32.14], [5.67, 2.46, 31.58], [7.62, 2.03, 31.36], [1.53, 1.49, 31.35], [3.24, 3.38, 30.23], [5.19, 3.89, 30.23], [7.19, 0.6, 30.01], [2.04, 1.05, 29.38], [0.81, 2.32, 28.43], [4.97, 1.43, 28.75], [6.92, 1.8, 28.44], [2.61, 0.74, 27.47], [4.33, 3.59, 27.19], [6.35, 2.89, 26.82], [7.61, 1.44, 24.84], [1.76, 2.58, 26.43], [4.92, 2.81, 24.5], [7.52, 4.41, 25.89], [1.88, 2.93, 24.14], [0.3, 8.06, 48.91], [0.13, 9.93, 48.34], [2.31, 10.13, 47.73], [4.32, 9.86, 47.45], [6.26, 9.25, 47.54], [0.01, 11.0, 46.32], [1.92, 11.51, 46.35], [3.9, 8.1, 46.28], [6.86, 8.72, 45.68], [5.5, 9.97, 44.97], [1.59, 9.02, 44.88], [4.25, 8.62, 44.3], [7.22, 8.14, 43.73], [1.15, 11.48, 43.5], [3.08, 10.94, 43.49], [4.8, 9.04, 42.38], [6.75, 9.56, 42.35], [0.67, 10.01, 42.16], [3.68, 10.56, 41.6], [2.37, 8.05, 40.9], [6.38, 10.85, 40.91], [1.07, 10.51, 40.23], [4.03, 10.01, 39.67], [5.98, 9.59, 39.45], [-0.11, 9.05, 39.44], [1.62, 10.93, 38.34], [3.56, 11.45, 38.31], [5.5, 8.12, 38.11], [0.5, 8.67, 37.56], [7.2, 9.94, 36.86], [3.2, 8.96, 36.86], [5.9, 8.62, 36.18], [0.84, 8.12, 35.63], [2.79, 11.48, 35.41], [4.72, 10.94, 35.4], [6.44, 9.04, 34.29], [0.38, 9.56, 34.26], [2.31, 10.01, 34.07], [5.33, 10.56, 33.51], [4.01, 8.05, 32.81], [0.01, 10.85, 32.82], [2.71, 10.51, 32.14], [5.67, 10.01, 31.58], [7.62, 9.59, 31.36], [1.53, 9.05, 31.35], [3.27, 10.98, 30.23], [5.22, 11.47, 30.26], [7.18, 8.12, 30.0], [2.15, 8.67, 29.46], [0.81, 9.95, 28.79], [4.98, 8.96, 28.71], [7.61, 8.58, 28.04], [2.66, 8.51, 27.48], [4.43, 10.76, 27.51], [5.2, 11.66, 25.72], [0.2, 8.98, 26.16], [1.61, 10.5, 26.57], [4.11, 9.63, 23.64], [6.73, 10.32, 25.77], [2.01, 0.05, 23.99], [0.3, 4.28, 48.91], [0.13, 6.15, 48.34], [2.31, 6.35, 47.73], [4.32, 6.08, 47.45], [6.26, 5.47, 47.54], [0.01, 7.23, 46.32], [1.92, 7.74, 46.35], [3.9, 4.33, 46.28], [6.86, 4.94, 45.68], [5.5, 6.19, 44.97], [1.59, 5.24, 44.88], [4.25, 4.84, 44.3], [7.22, 4.37, 43.73], [1.15, 7.7, 43.5], [3.08, 7.16, 43.49], [4.8, 5.27, 42.38], [6.75, 5.78, 42.35], [0.67, 6.23, 42.16], [3.68, 6.78, 41.6], [2.37, 4.27, 40.9], [6.38, 7.07, 40.91], [1.07, 6.73, 40.23], [4.03, 6.23, 39.67], [5.98, 5.81, 39.45], [-0.11, 5.27, 39.44], [1.62, 7.15, 38.34], [3.56, 7.67, 38.31], [5.5, 4.34, 38.11], [0.5, 4.89, 37.56], [7.2, 6.16, 36.86], [3.2, 5.18, 36.86], [5.9, 4.84, 36.18], [0.84, 4.34, 35.63], [2.79, 7.7, 35.41], [4.72, 7.16, 35.4], [6.44, 5.27, 34.29], [0.38, 5.78, 34.26], [2.31, 6.23, 34.07], [5.33, 6.78, 33.51], [4.01, 4.27, 32.81], [0.01, 7.07, 32.82], [2.71, 6.73, 32.14], [5.67, 6.23, 31.58], [7.62, 5.81, 31.36], [1.53, 5.27, 31.35], [3.28, 7.18, 30.23], [5.23, 7.7, 30.24], [7.16, 4.37, 29.99], [2.01, 4.81, 29.39], [0.81, 6.13, 28.43], [4.94, 5.14, 28.66], [6.87, 5.66, 28.45], [2.48, 4.46, 27.44], [4.51, 7.81, 27.18], [6.45, 7.13, 27.1], [8.25, 6.06, 24.86], [1.94, 6.51, 26.6], [3.89, 7.0, 25.37], [6.59, 7.58, 24.7], [2.06, 7.84, 23.29]], "largest_force_eV_per_A": 0.035}, "notes_on_the_results": {"warnings": ["The slab of Ag₂O₃ carries a field, by which its levels are put 0.48 eV lower at the interface than in its middle. The values are less sure for that.", "Alone, the slab of Ag₂O₃ has states deep in its gap, as a face that isn't fully reconstructed does. Its bare levels, the dipole and the work may therefore be far from a real surface's, and so may the line-up where the crystals hardly bond.", "The joined cell has next to no gap in r²SCAN, so the offsets depend on how the states there are filled.", "The joined cell has rearranged, moving an atom of Al in AlAs by 3.4 Å and an atom of O in Ag₂O₃ by 2.4 Å, and another search could end elsewhere.", "The crystals have begun to react or mix, and the values include that. These atoms have lost at least half of their shortest bonds to their own crystal, and are bonded to the other: 1 Al of AlAs (from As to O), 1 As of AlAs (from Al to O), 4 O of Ag₂O₃ (from Ag to Al) and 1 O of Ag₂O₃ (from Ag to As)."]}, "run_times": ["structure search with the learned potential PET-MAD and D3 (252 atoms): 915 s on 16 vCPUs (AMD EPYC).", "r²SCAN+rVV10 potentials and edges of a bulk crystal in our DFT code, 2 runs (2 to 10 atoms): 4 to 10 s each on 16 vCPUs (AMD EPYC, Intel Xeon).", "HSE06 band edges of a bulk crystal in our DFT code, 2 runs (2 to 10 atoms): 6 to 29 s each on 16 vCPUs (AMD EPYC, Intel Xeon).", "r²SCAN+rVV10 relaxation of a slab in our DFT code, 3 runs (72 to 252 atoms): 35 to 3,506 s each on 16 vCPUs (Intel Xeon).", "r²SCAN+rVV10 single point of a slab in our DFT code, 3 runs (72 to 252 atoms): 83 to 662 s each on 16 vCPUs (Intel Xeon)."]}